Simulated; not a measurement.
{"series": "Diffusion of Pb along interfaces of Ir (fcc)", "what_changes": "the liner or cap", "about": "These values are gathered from the members' own records, and the series may have further members that aren't given here. A pair of members is compared in the methods that have both. The methods disagree on it if two put it in opposite orders, each by more than any stated margin, and it's otherwise too close to tell if one is within that margin. Signs are counted likewise. A percentage is null where the mean size is within the margin. Agreement between methods doesn't show that they're right.", "quantities": [{"quantity": "activation energy in the easiest direction, in eV", "methods_and_checks": ["r²SCAN forms and saddles in the DFT code, from a learned potential's search, with the other methods as single points on those structures, scaled to their own lattices. They're at 0 K, with one defect in a small periodic cell. Each activation energy counts from the lowest state in its own cell, so an interface that binds the mover can have a higher one than the crystal and still carry more. H, B, C, N and O were made to travel only as interstitials. Guests weren't tried inside the liner or cap. This sort missed its lab check, of activation energies along wires' interfaces. Differences between liners or caps were off by 0.39 eV, or 128% of their measured size. Real liners and caps are often amorphous, and ours are crystals."], "members": [{"member": "coincidence interface of Ir(111) with O-terminated α-quartz SiO2(0001)", "note": "For Pb on a site, at the interface: the host can rebuild around it into a structure that is 0.12 eV lower in r²SCAN, at the relaxations' settings. That was set aside, so its forms here are only metastable.", "r²SCAN": 3.2, "PBEsol": 3.35, "RPBE": 3.15}, {"member": "coincidence interface of Ir(111) with Ti-terminated TiN(111)", "note": "For Pb in place of Ir, with one Ir vacancy, at the interface: the host can rebuild around it into a structure that is 0.46 eV lower in r²SCAN, at the relaxations' settings. That was set aside, so its forms here are only metastable, and a route through rebuilt ones might have a lower top.", "r²SCAN": 3.38, "PBEsol": 3.76, "RPBE": 3.16}], "agreement": {"margin": 0.05, "all methods": {"on_each_member's_sign": {"agree": 2, "disagree": 0}, "on_each_pair's_order": {"agree": 0, "disagree": 0, "too_close_to_tell": 1}}, "PBEsol against r²SCAN": {"on_each_member's_sign": {"agree": 2, "disagree": 0}, "on_each_pair's_order": {"agree": 1, "disagree": 0}, "mean_difference": 0.265, "mean_absolute_difference_as_percent_of_the_mean_size": 8.1, "mean_absolute_difference_in_changes_between_members_as_percent_of_their_mean_size": 127.8}, "RPBE against r²SCAN": {"on_each_member's_sign": {"agree": 2, "disagree": 0}, "on_each_pair's_order": {"agree": 0, "disagree": 0, "too_close_to_tell": 1}, "mean_difference": -0.135, "mean_absolute_difference_as_percent_of_the_mean_size": 4.1, "mean_absolute_difference_in_changes_between_members_as_percent_of_their_mean_size": 94.4}}}, {"quantity": "segregation energy of the lowest state, in eV (negative where it's bound)", "methods_and_checks": ["r²SCAN forms and saddles in the DFT code, from a learned potential's search, with the other methods as single points on those structures, scaled to their own lattices. They're at 0 K, with one defect in a small periodic cell. Each activation energy counts from the lowest state in its own cell, so an interface that binds the mover can have a higher one than the crystal and still carry more. H, B, C, N and O were made to travel only as interstitials. Guests weren't tried inside the liner or cap. This sort missed its lab check, of activation energies along wires' interfaces. Differences between liners or caps were off by 0.39 eV, or 128% of their measured size. Real liners and caps are often amorphous, and ours are crystals."], "members": [{"member": "coincidence interface of Ir(111) with O-terminated α-quartz SiO2(0001)", "note": "For Pb on a site, at the interface: the host can rebuild around it into a structure that is 0.12 eV lower in r²SCAN, at the relaxations' settings. That was set aside, so its forms here are only metastable.", "r²SCAN": -3.26, "PBEsol": -3.23, "RPBE": -3.21}, {"member": "coincidence interface of Ir(111) with Ti-terminated TiN(111)", "note": "For Pb in place of Ir, with one Ir vacancy, at the interface: the host can rebuild around it into a structure that is 0.46 eV lower in r²SCAN, at the relaxations' settings. That was set aside, so its forms here are only metastable, and a route through rebuilt ones might have a lower top.", "r²SCAN": -0.69, "PBEsol": -0.66, "RPBE": -0.65}], "agreement": {"margin": 0.05, "all methods": {"on_each_member's_sign": {"agree": 2, "disagree": 0}, "on_each_pair's_order": {"agree": 1, "disagree": 0}}, "PBEsol against r²SCAN": {"on_each_member's_sign": {"agree": 2, "disagree": 0}, "on_each_pair's_order": {"agree": 1, "disagree": 0}, "mean_difference": 0.03, "mean_absolute_difference_as_percent_of_the_mean_size": 1.5, "mean_absolute_difference_in_changes_between_members_as_percent_of_their_mean_size": 0.0}, "RPBE against r²SCAN": {"on_each_member's_sign": {"agree": 2, "disagree": 0}, "on_each_pair's_order": {"agree": 1, "disagree": 0}, "mean_difference": 0.045, "mean_absolute_difference_as_percent_of_the_mean_size": 2.3, "mean_absolute_difference_in_changes_between_members_as_percent_of_their_mean_size": 0.4}}}, {"quantity": "activation energy in the easiest direction less the perfect crystal's, in eV", "methods_and_checks": ["r²SCAN forms and saddles in the DFT code, from a learned potential's search, with the other methods as single points on those structures, scaled to their own lattices. They're at 0 K, with one defect in a small periodic cell. Each activation energy counts from the lowest state in its own cell, so an interface that binds the mover can have a higher one than the crystal and still carry more. H, B, C, N and O were made to travel only as interstitials. Guests weren't tried inside the liner or cap. This sort missed its lab check, of activation energies along wires' interfaces. Differences between liners or caps were off by 0.39 eV, or 128% of their measured size. Real liners and caps are often amorphous, and ours are crystals."], "members": [{"member": "coincidence interface of Ir(111) with O-terminated α-quartz SiO2(0001)", "note": "For Pb on a site, at the interface: the host can rebuild around it into a structure that is 0.12 eV lower in r²SCAN, at the relaxations' settings. That was set aside, so its forms here are only metastable.", "r²SCAN": -0.43, "PBEsol": -0.62, "RPBE": -0.23}, {"member": "coincidence interface of Ir(111) with Ti-terminated TiN(111)", "note": "For Pb in place of Ir, with one Ir vacancy, at the interface: the host can rebuild around it into a structure that is 0.46 eV lower in r²SCAN, at the relaxations' settings. That was set aside, so its forms here are only metastable, and a route through rebuilt ones might have a lower top.", "r²SCAN": -0.24, "PBEsol": -0.2, "RPBE": -0.22}], "agreement": {"margin": 0.05, "all methods": {"on_each_member's_sign": {"agree": 2, "disagree": 0}, "on_each_pair's_order": {"agree": 0, "disagree": 0, "too_close_to_tell": 1}}, "PBEsol against r²SCAN": {"on_each_member's_sign": {"agree": 2, "disagree": 0}, "on_each_pair's_order": {"agree": 1, "disagree": 0}, "mean_difference": -0.075, "mean_absolute_difference_as_percent_of_the_mean_size": 34.3, "mean_absolute_difference_in_changes_between_members_as_percent_of_their_mean_size": 121.1}, "RPBE against r²SCAN": {"on_each_member's_sign": {"agree": 2, "disagree": 0}, "on_each_pair's_order": {"agree": 0, "disagree": 0, "too_close_to_tell": 1}, "mean_difference": 0.11, "mean_absolute_difference_as_percent_of_the_mean_size": 32.8, "mean_absolute_difference_in_changes_between_members_as_percent_of_their_mean_size": 94.7}}}, {"quantity": "activation energy of that mover's dilute flux in the easiest direction less the perfect crystal's, in eV (with the segregation energy counted)", "methods_and_checks": ["r²SCAN forms and saddles in the DFT code, from a learned potential's search, with the other methods as single points on those structures, scaled to their own lattices. They're at 0 K, with one defect in a small periodic cell. Each activation energy counts from the lowest state in its own cell, so an interface that binds the mover can have a higher one than the crystal and still carry more. H, B, C, N and O were made to travel only as interstitials. Guests weren't tried inside the liner or cap. This sort missed its lab check, of activation energies along wires' interfaces. Differences between liners or caps were off by 0.39 eV, or 128% of their measured size. Real liners and caps are often amorphous, and ours are crystals."], "members": [{"member": "coincidence interface of Ir(111) with O-terminated α-quartz SiO2(0001)", "note": "For Pb on a site, at the interface: the host can rebuild around it into a structure that is 0.12 eV lower in r²SCAN, at the relaxations' settings. That was set aside, so its forms here are only metastable.", "r²SCAN": -3.69, "PBEsol": -3.85, "RPBE": -3.44}, {"member": "coincidence interface of Ir(111) with Ti-terminated TiN(111)", "note": "For Pb in place of Ir, with one Ir vacancy, at the interface: the host can rebuild around it into a structure that is 0.46 eV lower in r²SCAN, at the relaxations' settings. That was set aside, so its forms here are only metastable, and a route through rebuilt ones might have a lower top.", "r²SCAN": -0.93, "PBEsol": -0.86, "RPBE": -0.87}], "agreement": {"margin": 0.05, "all methods": {"on_each_member's_sign": {"agree": 2, "disagree": 0}, "on_each_pair's_order": {"agree": 1, "disagree": 0}}, "PBEsol against r²SCAN": {"on_each_member's_sign": {"agree": 2, "disagree": 0}, "on_each_pair's_order": {"agree": 1, "disagree": 0}, "mean_difference": -0.045, "mean_absolute_difference_as_percent_of_the_mean_size": 5.0, "mean_absolute_difference_in_changes_between_members_as_percent_of_their_mean_size": 8.3}, "RPBE against r²SCAN": {"on_each_member's_sign": {"agree": 2, "disagree": 0}, "on_each_pair's_order": {"agree": 1, "disagree": 0}, "mean_difference": 0.155, "mean_absolute_difference_as_percent_of_the_mean_size": 6.7, "mean_absolute_difference_in_changes_between_members_as_percent_of_their_mean_size": 6.9}}}]}